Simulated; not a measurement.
{"formula": "Mg15ZnO16", "space_group": "P4/mmm", "property": "dielectric response", "method": {"name": "r²SCAN perturbation theory, at 0 K", "program": "dft", "known_error": "In our tests against measurements, in r²SCAN, electronic permittivities of main-group and closed-shell compounds were typically 4% too high (65 crystals), and static ones under 20 were 4% off (85, mostly measured at room temperature)."}, "notes": ["But for a few atoms, the crystal's cell is nearly 16 copies of a smaller one. The smaller cell's bands and phonon branches are folded into this one's zone, so a gap may be direct, or a state or mode lie at Γ, only by that folding.", "The indices and the reflectance, at normal incidence, hold well below the gap and above the vibrations, and the polarisability is by Clausius and Mossotti's relation.", "Tensors have x along a and y in the plane of a and b, and a Born tensor is that of the atom at its site's listed position, with a row for each direction of the field. An element's sites are numbered in the structure's order.", "The listed frequencies are harmonic, at Γ and transverse, with each degenerate set given once. Stability away from Γ wasn't calculated.", "The remaining notes are on the crystal's structure and ground state.", "The gap in r²SCAN is typically 20 to 30% too narrow, by our tests."], "values": {"static_permittivity": 10.3, "electronic_permittivity": 3.08, "ionic_permittivity": 7.25, "refractive_index": 1.76, "principal_refractive_indices": [1.756, 1.756, 1.756], "birefringence": 0.0, "reflectance_below_the_gap": 0.075, "electronic_polarisability_Å3_per_formula_unit": 29.2, "static_permittivity_tensor": [[10.3, 0, 0], [0, 10.3, 0], [0, 0, 10.3]], "electronic_permittivity_tensor": [[3.08, 0, 0], [0, 3.08, 0], [0, 0, 3.08]], "born_charges_e": [{"site": "Mg1", "mean": 1.98, "tensor": [[1.98, 0, 0], [0, 1.98, 0], [0, 0, 1.99]]}, {"site": "Mg2", "mean": 2.06, "tensor": [[2.1, 0, 0], [0, 2.1, 0], [0, 0, 1.96]]}, {"site": "Mg3", "mean": 2.02, "tensor": [[1.97, 0, 0], [0, 1.97, 0], [0, 0, 2.12]]}, {"site": "Mg4", "mean": 1.98, "tensor": [[2.11, 0, 0], [0, 1.87, 0], [0, 0, 1.95]]}, {"site": "Mg5", "mean": 1.99, "tensor": [[1.98, 0, 0], [0, 1.98, 0], [0, 0, 2.01]]}, {"site": "Mg6", "mean": 1.98, "tensor": [[1.98, 0, 0.04], [0, 1.98, 0.04], [0.04, 0.04, 1.99]]}, {"site": "Zn", "mean": 2.18, "tensor": [[2.19, 0, 0], [0, 2.19, 0], [0, 0, 2.17]]}, {"site": "O1", "mean": -2.01, "tensor": [[-2.01, 0, 0], [0, -2.01, 0], [0, 0, -1.99]]}, {"site": "O2", "mean": -2.02, "tensor": [[-1.92, 0, 0], [0, -1.92, 0], [0, 0, -2.21]]}, {"site": "O3", "mean": -1.98, "tensor": [[-2.0, 0, 0], [0, -1.95, 0], [0, 0, -1.98]]}, {"site": "O4", "mean": -2.0, "tensor": [[-1.98, 0, 0], [0, -1.98, 0], [0, 0, -2.03]]}, {"site": "O5", "mean": -2.03, "tensor": [[-2.09, -0.13, 0], [-0.13, -2.09, 0], [0, 0, -1.91]]}], "infrared_active_frequencies_cm-1": [165, 180, 233, 269, 274, 285, 289, 292, 306, 326, 342, 354, 373, 392, 394, 405, 419, 419, 423, 445, 447, 447, 459, 500, 533, 533, 554, 554, 588, 619], "permittivity_that_each_adds": [0.17, 0.11, 0.06, 0.0, 0.0, 0.0, 0.0, 0.0, 0.0, 0.01, 0.05, 0.13, 0.03, 3.81, 2.22, 0.61, 0.01, 0.02, 0.0, 0.0, 0.0, 0.0, 0.0, 0.0, 0.0, 0.01, 0.0, 0.0, 0.0, 0.0], "other_optical_frequencies_cm-1": [218, 263, 266, 274, 277, 277, 291, 321, 323, 325, 333, 352, 352, 362, 362, 363, 363, 372, 373, 378, 414, 415, 419, 441, 446, 447, 457, 460, 502, 550, 575, 576, 585, 592, 598, 630], "highest_polar_longitudinal_frequency_cm-1": 711}, "structure": {"cell": {"a": 5.952, "c": 8.418}, "sites": [["Mg", "1a", 0, 0, 0], ["Mg", "1b", 0, 0, 0.5], ["Mg", "1c", 0.5, 0.5, 0], ["Mg", "2e", 0, 0.5, 0.5], ["Mg", "2f", 0, 0.5, 0], ["Mg", "8r", 0.25, 0.25, 0.2501], ["Zn", "1d", 0.5, 0.5, 0.5], ["O", "2g", 0, 0, 0.2497], ["O", "2h", 0.5, 0.5, 0.2471], ["O", "4i", 0, 0.5, 0.2504], ["O", "4j", 0.2499, 0.2499, 0], ["O", "4k", 0.2473, 0.2473, 0.5]], "relaxed_in": "r²SCAN", "starting_structure": "a guess, made by putting other elements into another crystal's structure, and relaxing or resizing it with learned potentials"}, "ground_state": {"method": "r²SCAN", "program": "dft", "energy_above_hull_meV_per_atom": 6, "magnetic_order": "none"}, "notes_on_the_results": {"notes": ["Of the 7.25 that the ions add to the mean permittivity, 3.81 comes from the vibration at 392 cm⁻¹ (kinetic energy 54% O and 46% Mg), 2.22 from that at 394 cm⁻¹ (58% O and 42% Mg) and 0.61 from that at 405 cm⁻¹ (72% Mg and 27% O). The lowest vibration that adds 0.1 or more is at 165 cm⁻¹ (77% Zn and 17% Mg), and adds 0.17. The polar vibrations' mean frequency, weighted by what each adds and taken over inverse squares, is 361 cm⁻¹.", "The lowest optical vibration's kinetic energy is 77% Zn and 17% Mg, and the highest one's 71% O and 29% Mg.", "The structure's symmetry forbids piezoelectricity."]}, "run_times": {"this_property": ["r²SCAN DFPT Γ-point phonons, permittivity and Born charges with their ground state (32 atoms, 36 k-points, further k-points of its own for the field's response): 62 s on 16 vCPUs (AMD EPYC)."]}}